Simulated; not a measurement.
{"formula": "Pd8Sn2P", "space_group": "C2/m", "property": "Bader charges", "method": {"name": "r²SCAN, with Bader's analysis of the density", "program": "our DFT code", "known_error": "In our tests on over 100 crystals, our DFT code's and VASP's mean charges of an element differed by 0.01 e in the median, and by about 0.3 e at most, in perchlorates, where our DFT code's match a calculation with all the electrons."}, "notes": ["Sites are numbered by element in the order of the structure's list, and are given only where an element's atoms differ by 0.05 e or more.", "A Bader charge is not an oxidation state: in a salt it's usually smaller, and in an alloy it also counts how the atoms share the space.", "Our own script averages the atoms' charges, and gives any maximum of the density on a bond between two like atoms of a non-metal or metalloid to those atoms.", "Electrons between the atoms, as in an electride, count as an atom's unless the density has a maximum there.", "The values leave out spin–orbit coupling."], "caution": "The crystal's structure or ground state is in some doubt; see the notes after the results.", "structure": {"cell": {"a": 14.884, "b": 4.461, "c": 5.678, "beta": 111.46}, "sites": [["Pd", "4i", 0.1179, 0, 0.3924], ["Pd", "4i", 0.1366, 0, 0.9032], ["Pd", "4i", 0.3027, 0, 0.7757], ["Pd", "4i", 0.4941, 0, 0.2345], ["Sn", "4i", 0.3207, 0, 0.3135], ["P", "2a", 0, 0, 0]], "relaxed_in": "r²SCAN", "starting_structure": "a guess, made by putting other elements into a known structure and scaling its cell"}, "values": {"mean_charges_e": {"Pd": -0.22, "Sn": 0.81, "P": 0.11}, "charges_of_unlike_sites_e": {"Pd1": -0.2, "Pd2": -0.25, "Pd3": -0.29, "Pd4": -0.12}, "mean_basin_volumes_Å3": {"Pd": 16.4, "Sn": 15.8, "P": 12.3}}, "ground_state": {"method": "r²SCAN", "program": "our DFT code", "energy_above_hull_meV_per_atom": 39, "magnetic_order": "none"}, "notes_on_the_results": {"notes": ["The remaining notes are on the crystal's structure and ground state.", "The crystal's relaxation moved far from the starting structure."]}, "run_times": {"this_property": ["Our DFT code, r²SCAN single point with Bader charges (11 atoms, 540 k-points): 15 s on 16 vCPUs (AMD EPYC)."]}}